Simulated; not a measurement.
{"subject": "Segregation of F to the Σ5 (310)[001] symmetric tilt boundary of Rh (fcc)", "series": ["Guests at the Σ5 (310)[001] symmetric tilt boundary of Rh (fcc), in which the guest changes", "F at the grain boundaries of Rh (fcc), in which the boundary changes", "F at the Σ5 (310)[001] symmetric tilt boundary of fcc metals, in which the host changes"], "method": "Plane-wave PAW r²SCAN, at a cutoff of 570 eV, with no spin–orbit coupling, zero-point energy or entropy. The periodic cell has 152 sites and one guest for every 0.91 nm² of the boundary, 9.7 Å from its images. Its size is fixed, and its second boundary, whose atoms are held, is 11.8 Å away. The learned potential PET-MAD proposed forms at the boundary from 53 starts. r²SCAN relaxed 7 of those forms, mostly the likeliest to be lowest. The perfect crystal, in a cell of 108 sites, was searched likewise. The starts had the guest both on sites and in holes, and an atom that it replaces goes to the perfect crystal. A guest beside a vacancy wasn't tried, and a large one may lie lower there. Relaxations ran to 0.015 eV/Å, looser than the program's default, on 4 k-points with a Gaussian smearing of 0.25 eV. Each energy is a single point on 28 k-points, at a smearing of 0.15 eV, with a search for lower electronic states, extrapolated to no smearing. In those the program solves a few k-points and interpolates to the rest, which isn't its default, and the search's trials take a coarser mesh. The other cells' meshes are about as dense. The other methods are such single points on r²SCAN's lowest structures, scaled to their own volume of Rh: PBEsol (510 eV, lengths × 0.9943) and RPBE (510 eV, lengths × 1.0142). Neighbours are an element's atoms up to 1.25 times as far as its nearest. A segregation energy is a form's energy less that of the guest's lowest form in the perfect crystal, so a negative one means that the boundary binds it. Whether the guest would dissolve or precipitate isn't tested.", "known_errors": "In our tests on 14 cases in metals, twice the area moved the lowest segregation energy by 0.04 eV on average (6% of the mean size, and at most 0.20 eV), and the change in the work of separation by 0.05 eV on average (5% of the mean size, and at most 0.39 eV). Harder searches on other potentials found a form over 0.05 eV lower, in the bulk or at the boundary, in none of 40 random cases, and on the faces in 1 of 40.", "lab_check": "This sort missed its lab check, of segregation energies in metals. Differences between guests' enthalpies in one metal were off by 0.43 eV, or 139% of their measured size. The median of three of our higher-energy boundaries stood for a polycrystal. Ours is the lowest site's energy at 0 K, while a measurement is made hot, and averages over many sites.", "clean_boundary": {"method": "r²SCAN", "crystal": "fcc", "sigma": 5, "disorientation_deg": 36.87, "energy_J_m2": 1.458, "excess_volume_A": 0.35, "work_of_separation_J_m2": 4.14, "roomiest_hole_radius_A": 2.08, "roomiest_hole_radius_in_the_bulk_A": 1.9, "repeat_in_coincidence_cells": 1, "found_by": "A search of 3,467 trials on interatomic potentials, ranked by the learned PET-MAD, varied the grains' slide, the boundary's number of atoms and its repeat, at the crystal's composition. r²SCAN relaxed the lowest candidates, and this is the lowest of those that ended soundly, or the simplest that ties with it."}, "in_the_perfect_crystal": [{"form": "in place of Rh", "r²SCAN": {"site_without_the_guest": {"neighbours": "12 Rh at a mean 2.69 Å", "Voronoi_volume_A3": 13.7}, "guest_off_that_site_A": 0.56, "guest_to_neighbours_A": {"Rh": [2.29, 2.31, 2.31, 2.75, 2.75, 2.76, 2.76, 2.77, 2.77]}, "guest_Voronoi_volume_A3": 13.7, "largest_move_of_the_host_A": 0.06, "guest_Bader_charge_e": -0.68}}, {"form": "interstitial", "r²SCAN": {"nearest_site_of_the_clean_cell_A": 1.64, "guest_to_neighbours_A": {"Rh": [1.99, 1.99, 1.99, 1.99]}, "guest_Voronoi_volume_A3": 11.0, "largest_move_of_the_host_A": 0.34, "guest_Bader_charge_e": -0.65, "above_the_lowest_eV": 1.42}}], "at_the_boundary": [{"form": "interstitial, 1.1 Å from the plane", "such_places_per_nm2": 8.76, "r²SCAN": {"nearest_site_of_the_clean_cell_A": 1.08, "guest_to_neighbours_A": {"Rh": [2.09, 2.21, 2.21, 2.52]}, "guest_Voronoi_volume_A3": 12.9, "largest_move_of_the_host_A": 1.24, "guest_Bader_charge_e": -0.69, "segregation_energy_eV": -1.51}}, {"form": "in place of Rh, 0.2 Å from the plane", "such_places_per_nm2": 8.76, "r²SCAN": {"site_without_the_guest": {"neighbours": "9 Rh at a mean 2.63 Å", "Voronoi_volume_A3": 14.4}, "guest_off_that_site_A": 0.87, "guest_to_neighbours_A": {"Rh": [2.11, 2.2, 2.36, 2.53]}, "guest_Voronoi_volume_A3": 14.9, "largest_move_of_the_host_A": 0.16, "guest_Bader_charge_e": -0.69, "segregation_energy_eV": -1.35}}, {"form": "in place of Rh, 1.5 Å from the plane", "such_places_per_nm2": 8.76, "r²SCAN": {"site_without_the_guest": {"neighbours": "10 Rh at a mean 2.64 Å", "Voronoi_volume_A3": 14.3}, "guest_off_that_site_A": 1.31, "guest_to_neighbours_A": {"Rh": [2.2, 2.26, 2.28, 2.3]}, "guest_Voronoi_volume_A3": 15.1, "largest_move_of_the_host_A": 1.05, "guest_Bader_charge_e": -0.69, "segregation_energy_eV": -1.24}}, {"form": "in place of Rh, 0.4 Å from the plane (the roomiest site)", "such_places_per_nm2": 8.76, "r²SCAN": {"site_without_the_guest": {"neighbours": "11 Rh at a mean 2.78 Å", "Voronoi_volume_A3": 16.0}, "guest_off_that_site_A": 0.69, "guest_to_neighbours_A": {"Rh": [2.2, 2.21, 2.73, 2.74]}, "guest_Voronoi_volume_A3": 16.1, "largest_move_of_the_host_A": 0.09, "guest_Bader_charge_e": -0.69, "segregation_energy_eV": -1.23}}, {"form": "interstitial, 1.6 Å from the plane", "such_places_per_nm2": 17.51, "r²SCAN": {"nearest_site_of_the_clean_cell_A": 1.31, "guest_to_neighbours_A": {"Rh": [2.2, 2.23, 2.26, 2.42, 2.75]}, "guest_Voronoi_volume_A3": 14.7, "largest_move_of_the_host_A": 1.7, "guest_Bader_charge_e": -0.7, "segregation_energy_eV": -1.03}}, {"form": "interstitial, 0.5 Å from the plane", "such_places_per_nm2": 8.76, "r²SCAN": {"nearest_site_of_the_clean_cell_A": 1.89, "guest_to_neighbours_A": {"Rh": [2.12, 2.18, 2.3, 2.33, 2.47, 2.5, 2.56]}, "guest_Voronoi_volume_A3": 11.3, "largest_move_of_the_host_A": 0.26, "guest_Bader_charge_e": -0.7, "segregation_energy_eV": -0.97}}, {"form": "in place of Rh, 3.5 Å from the plane (the tightest site)", "such_places_per_nm2": 8.76, "r²SCAN": {"site_without_the_guest": {"neighbours": "12 Rh at a mean 2.68 Å", "Voronoi_volume_A3": 13.7}, "guest_off_that_site_A": 0.58, "guest_to_neighbours_A": {"Rh": [2.23, 2.3, 2.41, 2.62, 2.68, 2.7]}, "guest_Voronoi_volume_A3": 13.6, "largest_move_of_the_host_A": 0.1, "guest_Bader_charge_e": -0.68, "segregation_energy_eV": 0.0}}], "lowest_form": {"segregation_energy_eV": {"r²SCAN": -1.51, "PBEsol": -1.56, "RPBE": -1.33}, "agreement": "The methods agree on the sign. In r²SCAN, PBEsol and RPBE the boundary binds the guest. They span 0.23 eV, or 15% of the largest."}, "cohesion": {"method": "The cell is parted at the weakest cut that was found for the clean boundary (others may be as weak) by 13 Å of vacuum, with a dipole correction, and relaxed. The change in the work of separation is the guest's energy on the faces less that in its lowest form at the boundary (Rice and Wang's measure), so a positive one strengthens it and a negative one embrittles it. This is ideal brittle parting, with no plasticity, and it matters only as far as the guest gathers there. r²SCAN relaxed 7 of the potential's forms on the faces.", "lab_check": "This sort passed its lab check, of the sign of a guest's effect on cohesion in metals. Most of those measurements are loose, and the size of the change is unchecked.", "with_the_guest_in_its_lowest_form_on_or_just_under_either_face": {"form": "added, 1.2 Å beyond the outermost plane of a face", "r²SCAN": {"guest_to_neighbours_A": {"Rh": [2.22, 2.26, 2.27]}, "largest_move_of_the_host_A": 0.07, "guest_Bader_charge_e": -0.67, "change_in_work_function_eV": 0.27, "segregation_energy_eV": -4.18}, "change_in_work_of_separation_eV_per_guest": {"r²SCAN": -2.67, "PBEsol": -2.83, "RPBE": -2.69}, "at_this_coverage": {"r²SCAN": {"J_m2": -0.47, "percent_of_the_clean_work": -11.3}}, "agreement": "The methods agree on the sign. In r²SCAN, PBEsol and RPBE it lowers the work of separation of the boundary. They span 0.16 eV, or 6% of the largest."}, "with_the_guest_left_where_that_cut_finds_it": "the same form"}, "structure": {"about": "The lowest form at the boundary, relaxed in r²SCAN, in Å, from the guest outwards. The boundary is normal to z.", "cell": [[7.601, 6.009, 0.0], [-7.601, 6.009, 0.0], [0.0, 0.0, 23.541]], "atoms": "F 0.00 0.00 0.00; Rh -0.01 -1.76 1.11; Rh 1.96 0.71 -0.74; Rh -1.96 0.70 -0.74; Rh 0.00 0.12 -2.52; Rh 2.00 0.08 1.68; Rh -2.01 0.08 1.68; Rh 0.00 2.53 -1.26; Rh -0.01 2.01 2.12; Rh 1.90 -1.73 -1.80; Rh -1.91 -1.73 -1.80; Rh 0.00 -0.40 3.37; Rh 1.90 2.99 0.48; Rh -1.90 2.99 0.48; Rh 0.00 -3.50 -1.18; Rh 2.03 -3.12 0.48; Rh -2.04 -3.12 0.48; Rh 3.80 -1.12 0.05; Rh -3.80 -1.12 0.05; Rh 1.89 1.90 -3.09; Rh 1.92 -2.26 2.83; Rh -1.90 1.90 -3.09; Rh -1.93 -2.26 2.83; Rh 0.00 -2.31 -3.60; Rh 3.80 0.08 -2.45; Rh -3.81 0.08 -2.45; Rh 1.90 1.34 3.97; Rh -1.91 1.34 3.97; Rh 0.00 -4.11 2.07; Rh 1.90 -0.52 -4.22; Rh -1.90 -0.52 -4.22; Rh 3.77 2.47 -1.25; Rh -3.78 2.47 -1.25; Rh 3.79 1.95 2.14; Rh -3.80 1.95 2.14; Rh 0.00 4.90 0.08; Rh 1.89 4.27 -1.81; Rh -1.90 4.28 -1.81; Rh 0.00 1.30 -4.86; Rh 1.90 3.74 2.84; Rh -1.91 3.74 2.84; Rh 3.82 -0.47 3.38; Rh -3.82 -0.47 3.38; Rh 0.00 3.71 -3.65; Rh 0.00 -2.86 4.56; Rh 1.89 -4.10 -3.05; Rh -1.89 -4.10 -3.05; Rh 0.00 3.13 4.59; Rh 1.90 -1.06 5.19; Rh -1.90 -1.06 5.19; Rh 3.80 -2.31 -3.65; Rh -3.81 -2.31 -3.64; Rh 5.69 0.64 -0.73; Rh -5.70 0.64 -0.73; Rh 0.00 0.73 5.79; Rh 5.69 0.04 1.65; Rh -5.70 0.03 1.65; Rh 0.00 -1.12 -6.03; Rh 3.81 1.29 -4.83; Rh -3.81 1.29 -4.83; Rh 0.00 -5.92 -2.43; Rh 0.00 5.52 3.35; Rh 1.90 -2.90 -5.45; Rh -1.90 -2.90 -5.45; Rh 1.91 3.11 -5.46; Rh -1.91 3.11 -5.46; Rh 3.80 -2.87 4.57; Rh -3.80 -2.87 4.57; Rh 0.00 -4.71 -4.83; Rh -1.90 0.69 -6.61; Rh 1.90 0.69 -6.61; Rh 3.81 0.74 5.78; Rh -3.81 0.74 5.78; Rh 5.71 1.33 3.94; Rh -5.72 1.33 3.94; Rh 1.89 2.52 6.36; Rh -1.90 2.52 6.36; Rh 5.70 -0.51 -4.22; Rh -5.71 -0.51 -4.22; Rh 0.00 -1.68 6.96; Rh -3.80 -1.11 -6.03; Rh 3.80 -1.11 -6.03; Rh 1.89 -3.49 6.34; Rh -1.90 -3.48 6.34; Rh 0.00 2.50 -7.23; Rh 0.00 4.90 -6.04; Rh 5.70 -1.06 5.19; Rh -5.71 -1.06 5.19; Rh 0.00 -5.28 5.76; Rh 1.90 0.13 7.59; Rh -1.90 0.13 7.59; Rh 0.00 -3.51 -7.23; Rh 3.80 -1.68 6.96; Rh -3.80 -1.68 6.96; Rh 0.00 4.33 6.97; Rh -1.90 -1.70 -7.86; Rh 1.90 -1.70 -7.86; Rh 0.00 1.92 8.18; Rh 0.00 0.10 -8.44; Rh -3.81 2.50 -7.23; Rh 3.80 2.50 -7.23; Rh 5.70 0.69 -6.61; Rh -5.70 0.69 -6.60; Rh 0.00 -4.10 8.16; Rh -1.90 4.31 -7.86; Rh 1.90 4.31 -7.86; Rh 3.80 1.92 8.16; Rh -3.81 1.92 8.16; Rh 1.90 -2.30 8.73; Rh -1.90 -2.30 8.73; Rh -3.80 0.10 -8.45; Rh 3.80 0.10 -8.45; Rh -1.90 1.91 -8.94; Rh 1.90 1.91 -8.94; Rh 0.00 -0.50 9.36; Rh 5.70 0.13 7.59; Rh -5.70 0.13 7.59; Rh 1.90 3.71 8.74; Rh -1.91 3.71 8.74; Rh 0.00 -2.31 -9.71; Rh -1.90 -4.10 -8.94; Rh 1.90 -4.10 -8.94; Rh 3.80 -0.49 9.36; Rh -3.80 -0.49 9.36; Rh 1.90 1.32 9.99; Rh -1.90 1.32 9.99; Rh 1.90 -0.40 -10.12; Rh -1.90 -0.40 -10.12; Rh 0.00 -5.91 -8.45; Rh 0.00 3.70 -9.71; Rh -3.80 -2.31 -9.71; Rh 3.80 -2.31 -9.71; Rh 0.00 5.52 9.37; Rh 0.00 -2.90 10.57; Rh 0.00 3.12 10.58; Rh 1.90 -1.09 11.07; Rh -1.90 -1.09 11.07; Rh -5.70 1.32 9.99; Rh 5.70 1.32 9.99; Rh 3.80 -2.89 10.58; Rh -3.80 -2.89 10.58; Rh -5.70 -0.40 -10.12; Rh 5.70 -0.40 -10.12; Rh 0.00 0.70 -11.69; Rh 1.90 2.60 -11.29; Rh -1.90 2.60 -11.29; Rh -1.90 -3.41 -11.29; Rh 1.90 -3.41 -11.29; Rh -3.80 0.70 -11.69; Rh 3.80 0.70 -11.69; Rh -5.70 -1.09 11.07; Rh 5.70 -1.09 11.07; Rh 0.00 -5.31 -11.69"}, "run_times": ["relaxations with the learned potential PET-MAD, which propose the guest's sites, 3 runs (108 to 152 atoms): 100 to 643 s each on 16 vCPUs (AMD EPYC).", "r²SCAN relaxation, 3 runs (108 to 109 atoms): 225 to 236 s each on 8 vCPUs (AMD EPYC, Intel Xeon).", "r²SCAN single point, with a search for lower electronic states, in the DFT code, 2 runs (108 to 109 atoms): 41 to 44 s each on one H100.", "r²SCAN single point, with a search for lower electronic states, in the DFT code, 5 runs (108 to 153 atoms): 43 to 313 s each on one H200.", "PBEsol stresses of the perfect crystal, for its lattice, in the DFT code (1 atoms): 6 s on 16 vCPUs (AMD EPYC).", "PBEsol single point, with a search for lower electronic states, in the DFT code, 6 runs (108 to 153 atoms): 21 to 49 s each on one H200.", "RPBE stresses of the perfect crystal, for its lattice, in the DFT code (1 atoms): 5 s on 16 vCPUs (AMD EPYC).", "RPBE single point, with a search for lower electronic states, in the DFT code (108 atoms): 32 s on one H100.", "RPBE single point, with a search for lower electronic states, in the DFT code, 5 runs (108 to 153 atoms): 23 to 51 s each on one H200.", "r²SCAN relaxation, 10 runs (152 to 153 atoms): 17 to 34 s each on one H200.", "r²SCAN relaxation, 10 runs (152 to 153 atoms): 419 to 827 s each on 16 vCPUs (AMD EPYC, Intel Xeon).", "r²SCAN single point, with a search for lower electronic states, in the DFT code, 7 runs (152 to 153 atoms): 1,725 to 2,353 s each on 16 vCPUs (AMD EPYC)."]}